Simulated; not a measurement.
{"series": "Rh clusters on Ag(111)", "what_changes": "the number of atoms", "about": "These values are gathered from the members' own records, and the series may have further members that aren't given here. A pair of members is compared in the methods that have both. The methods disagree on it if two put it in opposite orders, each by more than any stated margin, and it's otherwise too close to tell if one is within that margin. Signs are counted likewise. A percentage is null where the mean size is within the margin. Agreement between methods doesn't show that they're right.", "quantities": [{"quantity": "binding of the last atom, against a lone adatom, in eV", "methods_and_checks": ["Slab DFT in our DFT code, on the lowest flat and heaped clusters that a search with learned potentials and DFT found. Each semilocal method relaxed those, and any hybrid's or VASP's values are single points. A positive binding is a gain. One that breaks or much stretches a bond of the slab counts as reacted, and is used only where no other was found, or where most clusters react. A cluster is heaped if an atom sits on top of others, or stands over 1.2 Å above one and clearly further from the slab, so an upright one counts. Any other is called flat, and can be tilted, puckered or even three-dimensional. Either may be a saddle. This method missed our own marks against measurements. In r²SCAN+rVV10, dimers' binding on metals had a median error of 47% (0.09 eV; always guessing the measured median gives 34%), too strong in 6 of 14, with the right sign in 10 of 11 changes over 0.1 eV. Lone atoms' binding, nearly all on metals, had a median error of 26% (0.53 eV; always guessing the measured median gives 15%), too strong in 21 of 26, with the right sign in 48 of 62 changes over 0.1 eV. Whether the flat cluster of six is the lower gave the observed wetting in 50 of 59 pairs, and wrongly said 'wets' in 9 and 'does not wet' in 0, while guessing that metals alone are wetted gets 50. No nitride, silica or passivated face was among these. The search can miss a form's lowest cluster, and the slab, its mesh or a sheet's cell can be too small. A search of twice the effort from another seed, on 25 random pairs whose surface mostly stays intact, ended over 0.1 eV lower for 8 of 129 structures and as much higher for 1 (by at most 1.2 eV, or 11% of that one's binding against free atoms). It found 6 forms that the first hadn't, and missed 3. With a denser mesh (and a metal one layer thicker) or a wider sheet, the binding per atom of 12 clusters of four against free atoms moved by at most 0.09 eV (2%). Heaped less flat moved by at most 0.11 eV (10% of its mean size), but for one case whose new search missed the lowest heap, by 2.0 eV."], "members": [{"member": "2 atoms", "r²SCAN+rVV10": 1.35, "RPBE": 1.29, "PBEsol": 1.43}, {"member": "3 atoms", "r²SCAN+rVV10": 1.6, "RPBE": 1.53, "PBEsol": 1.89}, {"member": "4 atoms", "r²SCAN+rVV10": 1.77, "RPBE": 1.66, "PBEsol": 1.93}, {"member": "5 atoms", "r²SCAN+rVV10": 1.66, "RPBE": 1.52, "PBEsol": 1.79}, {"member": "6 atoms", "note": "Its own record lists doubts.", "r²SCAN+rVV10": 1.69, "RPBE": 1.67, "PBEsol": 2.02}], "agreement": {"margin": 0.05, "all methods": {"on_each_member's_sign": {"agree": 5, "disagree": 0}, "on_each_pair's_order": {"agree": 6, "disagree": 2, "too_close_to_tell": 2}}, "RPBE against r²SCAN+rVV10": {"on_each_member's_sign": {"agree": 5, "disagree": 0}, "on_each_pair's_order": {"agree": 7, "disagree": 0, "too_close_to_tell": 3}, "mean_difference": -0.08, "mean_absolute_difference_as_percent_of_the_mean_size": 5.0, "mean_absolute_difference_in_changes_between_members_as_percent_of_their_mean_size": 31.2}, "PBEsol against r²SCAN+rVV10": {"on_each_member's_sign": {"agree": 5, "disagree": 0}, "on_each_pair's_order": {"agree": 6, "disagree": 2, "too_close_to_tell": 2}, "mean_difference": 0.198, "mean_absolute_difference_as_percent_of_the_mean_size": 12.3, "mean_absolute_difference_in_changes_between_members_as_percent_of_their_mean_size": 71.0}}}, {"quantity": "energy per atom over the bulk metal, in eV", "methods_and_checks": ["Slab DFT in our DFT code, on the lowest flat and heaped clusters that a search with learned potentials and DFT found. Each semilocal method relaxed those, and any hybrid's or VASP's values are single points. A positive binding is a gain. One that breaks or much stretches a bond of the slab counts as reacted, and is used only where no other was found, or where most clusters react. A cluster is heaped if an atom sits on top of others, or stands over 1.2 Å above one and clearly further from the slab, so an upright one counts. Any other is called flat, and can be tilted, puckered or even three-dimensional. Either may be a saddle. This method missed our own marks against measurements. In r²SCAN+rVV10, dimers' binding on metals had a median error of 47% (0.09 eV; always guessing the measured median gives 34%), too strong in 6 of 14, with the right sign in 10 of 11 changes over 0.1 eV. Lone atoms' binding, nearly all on metals, had a median error of 26% (0.53 eV; always guessing the measured median gives 15%), too strong in 21 of 26, with the right sign in 48 of 62 changes over 0.1 eV. Whether the flat cluster of six is the lower gave the observed wetting in 50 of 59 pairs, and wrongly said 'wets' in 9 and 'does not wet' in 0, while guessing that metals alone are wetted gets 50. No nitride, silica or passivated face was among these. The search can miss a form's lowest cluster, and the slab, its mesh or a sheet's cell can be too small. A search of twice the effort from another seed, on 25 random pairs whose surface mostly stays intact, ended over 0.1 eV lower for 8 of 129 structures and as much higher for 1 (by at most 1.2 eV, or 11% of that one's binding against free atoms). It found 6 forms that the first hadn't, and missed 3. With a denser mesh (and a metal one layer thicker) or a wider sheet, the binding per atom of 12 clusters of four against free atoms moved by at most 0.09 eV (2%). Heaped less flat moved by at most 0.11 eV (10% of its mean size), but for one case whose new search missed the lowest heap, by 2.0 eV."], "members": [{"member": "2 atoms", "r²SCAN+rVV10": 2.33, "RPBE": 2.09, "PBEsol": 2.56}, {"member": "3 atoms", "r²SCAN+rVV10": 2.02, "RPBE": 1.79, "PBEsol": 2.17}, {"member": "4 atoms", "r²SCAN+rVV10": 1.83, "RPBE": 1.61, "PBEsol": 1.96}, {"member": "5 atoms", "r²SCAN+rVV10": 1.73, "RPBE": 1.53, "PBEsol": 1.86}, {"member": "6 atoms", "note": "Its own record lists doubts.", "r²SCAN+rVV10": 1.66, "RPBE": 1.46, "PBEsol": 1.76}], "agreement": {"margin": 0.04, "all methods": {"on_each_member's_sign": {"agree": 5, "disagree": 0}, "on_each_pair's_order": {"agree": 10, "disagree": 0}}, "RPBE against r²SCAN+rVV10": {"on_each_member's_sign": {"agree": 5, "disagree": 0}, "on_each_pair's_order": {"agree": 10, "disagree": 0}, "mean_difference": -0.218, "mean_absolute_difference_as_percent_of_the_mean_size": 11.4, "mean_absolute_difference_in_changes_between_members_as_percent_of_their_mean_size": 6.7}, "PBEsol against r²SCAN+rVV10": {"on_each_member's_sign": {"agree": 5, "disagree": 0}, "on_each_pair's_order": {"agree": 10, "disagree": 0}, "mean_difference": 0.148, "mean_absolute_difference_as_percent_of_the_mean_size": 7.7, "mean_absolute_difference_in_changes_between_members_as_percent_of_their_mean_size": 17.2}}}, {"quantity": "heaped less flat, for the whole cluster (positive if flat is lower), in eV", "methods_and_checks": ["Slab DFT in our DFT code, on the lowest flat and heaped clusters that a search with learned potentials and DFT found. Each semilocal method relaxed those, and any hybrid's or VASP's values are single points. A positive binding is a gain. One that breaks or much stretches a bond of the slab counts as reacted, and is used only where no other was found, or where most clusters react. A cluster is heaped if an atom sits on top of others, or stands over 1.2 Å above one and clearly further from the slab, so an upright one counts. Any other is called flat, and can be tilted, puckered or even three-dimensional. Either may be a saddle. This method missed our own marks against measurements. In r²SCAN+rVV10, dimers' binding on metals had a median error of 47% (0.09 eV; always guessing the measured median gives 34%), too strong in 6 of 14, with the right sign in 10 of 11 changes over 0.1 eV. Lone atoms' binding, nearly all on metals, had a median error of 26% (0.53 eV; always guessing the measured median gives 15%), too strong in 21 of 26, with the right sign in 48 of 62 changes over 0.1 eV. Whether the flat cluster of six is the lower gave the observed wetting in 50 of 59 pairs, and wrongly said 'wets' in 9 and 'does not wet' in 0, while guessing that metals alone are wetted gets 50. No nitride, silica or passivated face was among these. The search can miss a form's lowest cluster, and the slab, its mesh or a sheet's cell can be too small. A search of twice the effort from another seed, on 25 random pairs whose surface mostly stays intact, ended over 0.1 eV lower for 8 of 129 structures and as much higher for 1 (by at most 1.2 eV, or 11% of that one's binding against free atoms). It found 6 forms that the first hadn't, and missed 3. With a denser mesh (and a metal one layer thicker) or a wider sheet, the binding per atom of 12 clusters of four against free atoms moved by at most 0.09 eV (2%). Heaped less flat moved by at most 0.11 eV (10% of its mean size), but for one case whose new search missed the lowest heap, by 2.0 eV."], "members": [{"member": "3 atoms", "r²SCAN+rVV10": 1.61, "PBEsol": 1.72}, {"member": "4 atoms", "r²SCAN+rVV10": 1.02, "RPBE": 0.71, "PBEsol": 0.94}, {"member": "5 atoms", "r²SCAN+rVV10": 0.24, "RPBE": 0.1, "PBEsol": 0.28}, {"member": "6 atoms", "note": "Its own record lists doubts.", "r²SCAN+rVV10": 0.16, "RPBE": 0.18, "PBEsol": 0.4}], "agreement": {"margin": 0.05, "all methods": {"on_each_member's_sign": {"agree": 4, "disagree": 0}, "on_each_pair's_order": {"agree": 5, "disagree": 1}}, "PBEsol against r²SCAN+rVV10": {"on_each_member's_sign": {"agree": 4, "disagree": 0}, "on_each_pair's_order": {"agree": 5, "disagree": 1}, "mean_difference": 0.0775, "mean_absolute_difference_as_percent_of_the_mean_size": 15.5, "mean_absolute_difference_in_changes_between_members_as_percent_of_their_mean_size": 20.1}, "RPBE against r²SCAN+rVV10": {"on_each_member's_sign": {"agree": 3, "disagree": 0}, "on_each_pair's_order": {"agree": 2, "disagree": 1}, "mean_difference": -0.143, "mean_absolute_difference_as_percent_of_the_mean_size": 33.1, "mean_absolute_difference_in_changes_between_members_as_percent_of_their_mean_size": 38.4}}}]}